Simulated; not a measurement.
{"series": "Adsorption of PH3 on NHx-ended silicon nitride", "what_changes": "its form and face", "about": "These values are gathered from the members' own records, and the series may have further members that aren't given here. A pair of members is compared in the methods that have both. The methods disagree on it if two put it in opposite orders, each by more than any stated margin, and it's otherwise too close to tell if one is within that margin. Signs are counted likewise. A percentage is null where the mean size is within the margin. Agreement between methods doesn't show that they're right.", "quantities": [{"quantity": "adsorption energy, in eV", "methods_and_checks": ["Plane-wave PAW DFT, with one adsorbate in a periodic slab's cell. A learned potential proposed the poses, r²SCAN+rVV10 relaxed the best, and the other functionals took its lowest structure, which they relaxed again on metals and left as it was elsewhere, so another form may be lower in them. Each value is for the lowest structure found in which the adsorbate stays whole, counted from the clean slab and the free adsorbate, and is negative for binding. A member that reacted in every start, or in effect in its lowest structure, is missing. Reactions weren't searched for and no barrier was calculated, so a member with no remark on a lower product may be only metastable too. Members can also differ in their cell, as each one's coverage shows, and unlike surfaces in their slab's thickness and in how fully they're ended."], "members": [{"member": "β-Si₃N₄(0001) with 6.0 NH₂ and 6.0 NH per nm²", "note": "0.7 per nm²; no bond to the surface; its class is unchecked against measurements", "r²SCAN+rVV10": -0.25, "rev-vdW-DF2": -0.21, "RPBE-D3": -0.24, "HSE06-D3": -0.3, "ωB97M-V": -0.26}, {"member": "β-Si₃N₄(10-10) with 4.5 NH₂ and 4.5 NH per nm²", "note": "0.8 per nm²; no bond to the surface; its class is unchecked against measurements", "r²SCAN+rVV10": -0.32, "rev-vdW-DF2": -0.31, "RPBE-D3": -0.34, "HSE06-D3": -0.42, "ωB97M-V": -0.34}, {"member": "amorphous Si₃N₄ with 4.3 NH₂ and 4.3 NH per nm²", "note": "0.9 per nm²; no bond to the surface; counted from a metastable form of the clean slab; its class is unchecked against measurements", "r²SCAN+rVV10": -0.34, "rev-vdW-DF2": -0.32, "RPBE-D3": -0.35, "HSE06-D3": -0.43, "ωB97M-V": -0.37}], "agreement": {"margin": 0.05, "all methods": {"on_each_member's_sign": {"agree": 3, "disagree": 0}, "on_each_pair's_order": {"agree": 2, "disagree": 0, "too_close_to_tell": 1}}, "rev-vdW-DF2 against r²SCAN+rVV10": {"on_each_member's_sign": {"agree": 3, "disagree": 0}, "on_each_pair's_order": {"agree": 2, "disagree": 0, "too_close_to_tell": 1}, "mean_difference": 0.0233, "mean_absolute_difference_as_percent_of_the_mean_size": 7.7, "mean_absolute_difference_in_changes_between_members_as_percent_of_their_mean_size": 33.3}, "RPBE-D3 against r²SCAN+rVV10": {"on_each_member's_sign": {"agree": 3, "disagree": 0}, "on_each_pair's_order": {"agree": 2, "disagree": 0, "too_close_to_tell": 1}, "mean_difference": -0.00667, "mean_absolute_difference_as_percent_of_the_mean_size": 4.4, "mean_absolute_difference_in_changes_between_members_as_percent_of_their_mean_size": 33.3}, "HSE06-D3 against r²SCAN+rVV10": {"on_each_member's_sign": {"agree": 3, "disagree": 0}, "on_each_pair's_order": {"agree": 2, "disagree": 0, "too_close_to_tell": 1}, "mean_difference": -0.08, "mean_absolute_difference_as_percent_of_the_mean_size": 26.4, "mean_absolute_difference_in_changes_between_members_as_percent_of_their_mean_size": 55.6}, "ωB97M-V against r²SCAN+rVV10": {"on_each_member's_sign": {"agree": 3, "disagree": 0}, "on_each_pair's_order": {"agree": 2, "disagree": 0, "too_close_to_tell": 1}, "mean_difference": -0.02, "mean_absolute_difference_as_percent_of_the_mean_size": 6.6, "mean_absolute_difference_in_changes_between_members_as_percent_of_their_mean_size": 22.2}}}]}